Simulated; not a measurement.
{"series": "Diffusion of O along the Σ9 (221)[1-10] symmetric tilt boundary of metals", "what_changes": "the host", "about": "These values are gathered from the members' own records, and the series may have further members that aren't given here. A pair of members is compared in the methods that have both. The methods disagree on it if two put it in opposite orders, each by more than any stated margin, and it's otherwise too close to tell if one is within that margin. Signs are counted likewise. A percentage is null where the mean size is within the margin. Agreement between methods doesn't show that they're right.", "quantities": [{"quantity": "activation energy in the easiest direction, in eV", "methods_and_checks": [{"for": ["Al (fcc)", "Cu (fcc)", "Mo (bcc)", "Rh (fcc)", "Ag (fcc)", "W (bcc)", "Ir (fcc)", "Au (fcc)"], "about": "r²SCAN forms and saddles in the DFT code, from a learned potential's search, with the other methods as single points on those structures, scaled to their own lattices. They're at 0 K, with one defect in a small periodic cell. Each activation energy counts from the lowest state in its own cell, so a boundary that binds the mover can have a higher one than the crystal and still carry more. H, B, C, N and O were made to travel only as interstitials. This sort missed its lab check, of activation energies in metals. Differences between guests in one metal were off by 0.41 eV, or 148% of their measured size. Differences between metals' self-diffusion were off by 0.50 eV, or 54% of their measured size. Most guests' measurements are of the triple product, which includes segregation, and were compared with the route's top over the guest in the perfect crystal. The median of three of our higher-energy boundaries stood for a polycrystal. Each was taken in its easiest direction, though a real polycrystal needs the harder ones too."}, {"for": ["Co (fcc)"], "about": "Each activation energy counts from the lowest state in its own cell, so a boundary that binds the mover can have a higher one than the crystal and still carry more. H, B, C, N and O were made to travel only as interstitials. This sort missed its lab check, of activation energies in metals. Differences between guests in one metal were off by 0.41 eV, or 148% of their measured size. Differences between metals' self-diffusion were off by 0.50 eV, or 54% of their measured size. Most guests' measurements are of the triple product, which includes segregation, and were compared with the route's top over the guest in the perfect crystal. The median of three of our higher-energy boundaries stood for a polycrystal. Each was taken in its easiest direction, though a real polycrystal needs the harder ones too."}], "members": [{"member": "Al (fcc)", "r²SCAN": 0.79, "PBEsol": 0.67, "RPBE": 0.65}, {"member": "Co (fcc)"}, {"member": "Cu (fcc)", "r²SCAN": 0.13, "PBEsol": 0.13, "RPBE": 0.09}, {"member": "Mo (bcc)", "r²SCAN": 1.39, "PBEsol": 1.47, "RPBE": 1.32}, {"member": "Rh (fcc)", "r²SCAN": 0.19, "PBEsol": 0.18, "RPBE": 0.17}, {"member": "Ag (fcc)", "r²SCAN": 0.17, "PBEsol": 0.18, "RPBE": 0.12}, {"member": "W (bcc)", "r²SCAN": 1.55, "PBEsol": 1.6, "RPBE": 1.38}, {"member": "Ir (fcc)", "r²SCAN": 0.39, "PBEsol": 0.2, "RPBE": 0.41}, {"member": "Au (fcc)", "r²SCAN": 0.17, "PBEsol": 0.07, "RPBE": 0.2}]}, {"quantity": "segregation energy of the lowest state, in eV (negative where it's bound)", "methods_and_checks": [{"for": ["Al (fcc)", "Cu (fcc)", "Mo (bcc)", "Rh (fcc)", "Ag (fcc)", "W (bcc)", "Ir (fcc)", "Au (fcc)"], "about": "r²SCAN forms and saddles in the DFT code, from a learned potential's search, with the other methods as single points on those structures, scaled to their own lattices. They're at 0 K, with one defect in a small periodic cell. Each activation energy counts from the lowest state in its own cell, so a boundary that binds the mover can have a higher one than the crystal and still carry more. H, B, C, N and O were made to travel only as interstitials. This sort missed its lab check, of activation energies in metals. Differences between guests in one metal were off by 0.41 eV, or 148% of their measured size. Differences between metals' self-diffusion were off by 0.50 eV, or 54% of their measured size. Most guests' measurements are of the triple product, which includes segregation, and were compared with the route's top over the guest in the perfect crystal. The median of three of our higher-energy boundaries stood for a polycrystal. Each was taken in its easiest direction, though a real polycrystal needs the harder ones too."}, {"for": ["Co (fcc)"], "about": "Each activation energy counts from the lowest state in its own cell, so a boundary that binds the mover can have a higher one than the crystal and still carry more. H, B, C, N and O were made to travel only as interstitials. This sort missed its lab check, of activation energies in metals. Differences between guests in one metal were off by 0.41 eV, or 148% of their measured size. Differences between metals' self-diffusion were off by 0.50 eV, or 54% of their measured size. Most guests' measurements are of the triple product, which includes segregation, and were compared with the route's top over the guest in the perfect crystal. The median of three of our higher-energy boundaries stood for a polycrystal. Each was taken in its easiest direction, though a real polycrystal needs the harder ones too."}], "members": [{"member": "Al (fcc)", "r²SCAN": -0.38, "PBEsol": -0.28, "RPBE": -0.3}, {"member": "Co (fcc)"}, {"member": "Cu (fcc)", "r²SCAN": -0.91, "PBEsol": -0.98, "RPBE": -0.76}, {"member": "Mo (bcc)", "note": "For O as an interstitial, in the perfect crystal: its path is nearly flat, and in r²SCAN, PBEsol and RPBE the point that the search took for its top lies under its lowest form, so the energies count from that point, and the barrier is the size of their difference.", "r²SCAN": -2.85, "PBEsol": -2.8, "RPBE": -2.6}, {"member": "Rh (fcc)", "r²SCAN": -0.98, "PBEsol": -1.23, "RPBE": -0.96}, {"member": "Ag (fcc)", "r²SCAN": -0.66, "PBEsol": -0.89, "RPBE": -0.53}, {"member": "W (bcc)", "r²SCAN": -3.53, "PBEsol": -3.47, "RPBE": -3.27}, {"member": "Ir (fcc)", "r²SCAN": -0.85, "PBEsol": -0.99, "RPBE": -0.86}, {"member": "Au (fcc)", "r²SCAN": -0.38, "PBEsol": -0.55, "RPBE": -0.3}]}, {"quantity": "activation energy in the easiest direction less the perfect crystal's, in eV", "methods_and_checks": [{"for": ["Al (fcc)", "Cu (fcc)", "Mo (bcc)", "Rh (fcc)", "Ag (fcc)", "W (bcc)", "Ir (fcc)", "Au (fcc)"], "about": "r²SCAN forms and saddles in the DFT code, from a learned potential's search, with the other methods as single points on those structures, scaled to their own lattices. They're at 0 K, with one defect in a small periodic cell. Each activation energy counts from the lowest state in its own cell, so a boundary that binds the mover can have a higher one than the crystal and still carry more. H, B, C, N and O were made to travel only as interstitials. This sort missed its lab check, of activation energies in metals. Differences between guests in one metal were off by 0.41 eV, or 148% of their measured size. Differences between metals' self-diffusion were off by 0.50 eV, or 54% of their measured size. Most guests' measurements are of the triple product, which includes segregation, and were compared with the route's top over the guest in the perfect crystal. The median of three of our higher-energy boundaries stood for a polycrystal. Each was taken in its easiest direction, though a real polycrystal needs the harder ones too."}, {"for": ["Co (fcc)"], "about": "Each activation energy counts from the lowest state in its own cell, so a boundary that binds the mover can have a higher one than the crystal and still carry more. H, B, C, N and O were made to travel only as interstitials. This sort missed its lab check, of activation energies in metals. Differences between guests in one metal were off by 0.41 eV, or 148% of their measured size. Differences between metals' self-diffusion were off by 0.50 eV, or 54% of their measured size. Most guests' measurements are of the triple product, which includes segregation, and were compared with the route's top over the guest in the perfect crystal. The median of three of our higher-energy boundaries stood for a polycrystal. Each was taken in its easiest direction, though a real polycrystal needs the harder ones too."}], "members": [{"member": "Al (fcc)", "r²SCAN": -0.45, "PBEsol": -0.37, "RPBE": -0.36}, {"member": "Co (fcc)"}, {"member": "Cu (fcc)", "r²SCAN": -0.46, "PBEsol": -0.45, "RPBE": -0.38}, {"member": "Mo (bcc)", "note": "For O as an interstitial, in the perfect crystal: its path is nearly flat, and in r²SCAN, PBEsol and RPBE the point that the search took for its top lies under its lowest form, so the energies count from that point, and the barrier is the size of their difference.", "r²SCAN": 1.36, "PBEsol": 1.4, "RPBE": 1.22}, {"member": "Rh (fcc)", "r²SCAN": -1.34, "PBEsol": -1.3, "RPBE": -1.16}, {"member": "Ag (fcc)", "r²SCAN": -0.3, "PBEsol": -0.29, "RPBE": -0.24}, {"member": "W (bcc)", "r²SCAN": 1.38, "PBEsol": 1.39, "RPBE": 1.17}, {"member": "Ir (fcc)", "r²SCAN": -2.47, "PBEsol": -2.45, "RPBE": -2.22}, {"member": "Au (fcc)", "r²SCAN": -0.4, "PBEsol": -0.55, "RPBE": -0.37}]}, {"quantity": "activation energy of that mover's dilute flux in the easiest direction less the perfect crystal's, in eV (with the segregation energy counted)", "methods_and_checks": [{"for": ["Al (fcc)", "Cu (fcc)", "Mo (bcc)", "Rh (fcc)", "Ag (fcc)", "W (bcc)", "Ir (fcc)", "Au (fcc)"], "about": "r²SCAN forms and saddles in the DFT code, from a learned potential's search, with the other methods as single points on those structures, scaled to their own lattices. They're at 0 K, with one defect in a small periodic cell. Each activation energy counts from the lowest state in its own cell, so a boundary that binds the mover can have a higher one than the crystal and still carry more. H, B, C, N and O were made to travel only as interstitials. This sort missed its lab check, of activation energies in metals. Differences between guests in one metal were off by 0.41 eV, or 148% of their measured size. Differences between metals' self-diffusion were off by 0.50 eV, or 54% of their measured size. Most guests' measurements are of the triple product, which includes segregation, and were compared with the route's top over the guest in the perfect crystal. The median of three of our higher-energy boundaries stood for a polycrystal. Each was taken in its easiest direction, though a real polycrystal needs the harder ones too."}, {"for": ["Co (fcc)"], "about": "Each activation energy counts from the lowest state in its own cell, so a boundary that binds the mover can have a higher one than the crystal and still carry more. H, B, C, N and O were made to travel only as interstitials. This sort missed its lab check, of activation energies in metals. Differences between guests in one metal were off by 0.41 eV, or 148% of their measured size. Differences between metals' self-diffusion were off by 0.50 eV, or 54% of their measured size. Most guests' measurements are of the triple product, which includes segregation, and were compared with the route's top over the guest in the perfect crystal. The median of three of our higher-energy boundaries stood for a polycrystal. Each was taken in its easiest direction, though a real polycrystal needs the harder ones too."}], "members": [{"member": "Al (fcc)", "r²SCAN": -0.83, "PBEsol": -0.65, "RPBE": -0.66}, {"member": "Co (fcc)"}, {"member": "Cu (fcc)", "r²SCAN": -1.37, "PBEsol": -1.43, "RPBE": -1.13}, {"member": "Mo (bcc)", "note": "For O as an interstitial, in the perfect crystal: its path is nearly flat, and in r²SCAN, PBEsol and RPBE the point that the search took for its top lies under its lowest form, so the energies count from that point, and the barrier is the size of their difference.", "r²SCAN": -1.48, "PBEsol": -1.4, "RPBE": -1.38}, {"member": "Rh (fcc)", "r²SCAN": -2.32, "PBEsol": -2.54, "RPBE": -2.12}, {"member": "Ag (fcc)", "r²SCAN": -0.96, "PBEsol": -1.18, "RPBE": -0.77}, {"member": "W (bcc)", "r²SCAN": -2.15, "PBEsol": -2.08, "RPBE": -2.1}, {"member": "Ir (fcc)", "r²SCAN": -3.32, "PBEsol": -3.44, "RPBE": -3.08}, {"member": "Au (fcc)", "r²SCAN": -0.78, "PBEsol": -1.11, "RPBE": -0.67}]}]}